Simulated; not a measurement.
{"formula": "ThRu2GeSi", "space_group": "I4mm", "property": "plasma frequency and Fermi velocity", "method": {"name": "r²SCAN", "program": "The DFT code and BoltzTraP2 26.3.1", "known_error": "In our tests on 28 metals, its plasma frequencies missed the measured ones by 13% in the median and were mostly too high, most of all in the magnets Fe and FeSn, at 1.7 and 2.6 times the measured."}, "notes": ["BoltzTraP2 interpolated the bands from 210 irreducible k-points. The sums over the Fermi surface are at 300 K, without spin–orbit coupling. The plasma frequency is Drude's, unscreened. All electrons are taken to have one mean free path λ, which isn't calculated. Correlations that make electrons heavier are left out."], "structure": {"cell": {"a": 4.245, "c": 9.839}, "sites": [["Th", "2a", 0, 0, 0], ["Ru", "4b", 0, 0.5, 0.2437], ["Ge", "2a", 0, 0, 0.3706], ["Si", "2a", 0, 0, 0.6355]], "relaxed_in": "r²SCAN", "starting_structure": "a guess, made by putting other elements into another crystal's structure, and relaxing or resizing it with learned potentials"}, "values": {"plasma_frequency_eV": 4.38, "rms_fermi_velocity_1e5_m_per_s": 5.44, "resistivity_times_mean_free_path_1e-16_ohm_m2": 14.8, "lowest_plasma_frequency_eV": 3.45, "highest_plasma_frequency_eV": 5.82, "resistivity_times_mean_free_path_along_best_axis_1e-16_ohm_m2": 9.13, "resistivity_times_mean_free_path_along_worst_axis_1e-16_ohm_m2": 21.5}, "ground_state": {"method": "r²SCAN", "program": "dft", "energy_above_hull_meV_per_atom": 0, "magnetic_order": "none"}, "notes_on_the_results": {"notes": ["The plasma frequency is 3.45 eV in the ab plane and 5.82 along c, with a root mean square of 4.38. On their own k-mesh, these sums have 0.44 states per eV and atom at the Fermi level.", "The resistivity times λ is 21.5 × 10⁻¹⁶ Ω m² in the ab plane and 9.13 along c, with a harmonic mean of 14.8."]}, "run_times": {"this_property": ["r²SCAN single point with band energies, 3 runs (5 atoms, 512 k-points): from 7 s (bands at 89 k-points) to 16 s (bands at 320 k-points) on 4 vCPUs (AMD EPYC), summing to 33 s.", "BoltzTraP2, band interpolation and Boltzmann transport, 2 runs (5 atoms, 5 bands): 4 s (89 irreducible k-points) and 4 s (210 irreducible k-points) on 4 vCPUs (AMD EPYC).", "Together these used 2.7 vCPU-minutes."]}}